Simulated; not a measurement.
{"formula": "RbCeP2S6", "space_group": "P2_1/c", "property": "orbital make-up of the electronic states", "method": {"name": "r²SCAN+rVV10, with Löwdin's projections of the states", "program": "our DFT code", "known_error": "In our tests on 61 crystals, our DFT code and VASP agreed within 0.05 eV on a centre and 1 point on a share nine times in ten, but another choice of orbitals often changes a share by 10 to 60% of itself, and typically moves a centre by 0.1 eV, or by 0.3 for an early metal's d and 0.7 for a metal's p."}, "notes": ["Our DFT code projects the states on free atoms' orbitals, made orthogonal by Löwdin's method, and our own script averages over energy, so counts and shares are approximate.", "A shell's centre is the mean energy of the middle 80% of its filled states, over all its element's atoms, and its marks are the means around their 10% and 90% points. Its count includes its share of the bonds, so a formally empty shell has one too.", "Energies are from the valence-band top, and states are counted down to −12 eV, or −17 for Rb 4p, Ce 5d, P 3p and S 3p. A shell may have gaps between its marks, so its centre is a mean and needn't be a level. Weight in a distant band can pull a mark far out, and the centre too.", "The shares of the highest filled and the lowest empty state are means over any states that are degenerate with them. Those within 0.3 eV can differ, since a flatter band nearby can outweigh that state.", "The rest of the states lies in shells that aren't named, such as most elements' outer s, or in no orbital, as between the atoms. Most metals' empty p shells aren't projected on, so their neighbours' counts and shares take in part of that weight.", "The d shell of Ce is wide enough to take in part of the neighbours' states, so its weight in the filled states can be too high.", "These states are calculated without spin–orbit coupling, which would split Ce 4f and Rb 4p.", "The remaining notes are on the crystal's structure and ground state.", "r²SCAN leaves the 4f electron of trivalent Ce at the Fermi level, which can make an insulator a metal. A partly filled 4f shell has several states in r²SCAN, and a calculation can end in one that is up to 0.1 eV per atom above the lowest.", "r²SCAN+rVV10 can choose the wrong magnetic order, or give one to a crystal that really has none."], "caution": "The crystal's structure or ground state is in some doubt; see the notes after the results.", "structure": {"cell": {"a": 12.224, "b": 7.477, "c": 11.408, "beta": 108.68}, "sites": [["Rb", "4e", 0.1195, 0.0783, 0.3692], ["Ce", "4e", 0.3556, 0.6047, 0.5998], ["P", "4e", 0.2181, 0.6234, 0.2762], ["P", "4e", 0.3317, 0.0996, 0.758], ["S", "4e", 0.1239, 0.529, 0.3771], ["S", "4e", 0.1386, 0.7148, 0.1036], ["S", "4e", 0.2302, 0.2153, 0.1467], ["S", "4e", 0.333, 0.69, 0.8697], ["S", "4e", 0.4112, 0.1864, 0.9335], ["S", "4e", 0.4471, 0.5208, 0.1874]], "relaxed_in": "r²SCAN+rVV10", "starting_structure": "a guess, made by putting other elements into another crystal's structure, and relaxing or resizing it with learned potentials"}, "values": {"filled_shells": {"Rb 4p": {"electrons_per_atom": 6.0, "centre_eV": -10.68, "lower_mark_eV": -10.8, "upper_mark_eV": -10.5}, "Ce 5d": {"electrons_per_atom": 1.7, "centre_eV": null, "lower_mark_eV": null, "upper_mark_eV": -1.8}, "Ce 4f": {"electrons_per_atom": 1.2, "centre_eV": -0.18, "lower_mark_eV": -2.1, "upper_mark_eV": 0.0}, "P 3p": {"electrons_per_atom": 2.9, "centre_eV": null, "lower_mark_eV": null, "upper_mark_eV": -3.7}, "S 3p": {"electrons_per_atom": 4.6, "centre_eV": -3.06, "lower_mark_eV": -6.5, "upper_mark_eV": -1.5}}, "shares_within_0.3_eV_of_the_valence_band_top_percent": {"Ce 4f": 97, "S 3p": 2}, "shares_within_0.3_eV_of_the_conduction_band_bottom_percent": {"Ce 4f": 96, "S 3p": 2, "Ce 5d": 1, "the rest": 1}, "shares_of_the_highest_filled_state_percent": {"Ce 4f": 97, "S 3p": 2}, "shares_of_the_lowest_empty_state_percent": {"Ce 4f": 97, "P 3p": 1, "S 3p": 1, "the rest": 1}, "other_spins_edge_below_the_valence_band_top_eV": 1.1, "other_spins_edge_above_the_conduction_band_bottom_eV": 0.8, "top_and_bottom_have_opposite_spins": false}, "ground_state": {"method": "r²SCAN+rVV10", "program": "our DFT code", "energy_above_hull_meV_per_atom": 0, "magnetic_order": "ferromagnetic", "kind_of_order_is_decided_in_this_method": false}, "notes_on_the_results": {"notes": ["Part of Ce 5d lies far down, among the s bands, which pull its lower mark down to −12.4 eV, and can pull its centre too, which comes out at −4.11 eV, so neither is given as a value.", "Part of P 3p lies far down, among the s bands, which pull its lower mark down to −13.7 eV, and can pull its centre too, which comes out at −7.92 eV, so neither is given as a value.", "The highest energy at which Rb 4p holds most of the states is −10.58 eV, and the next band begins 0.05 eV above that.", "The remaining notes are on the crystal's structure and ground state.", "The magnetic order is undecided, since the lowest states are too close to rank with confidence.", "Beside the open 4f shell of trivalent Ce, the gap in r²SCAN+rVV10 usually opens at the 4f levels, and one of this size was typically a third of HSE06's in our tests."]}, "run_times": {"this_property": ["Our DFT code, r²SCAN+rVV10 single point with density of states (40 atoms, 36 k-points, 200-point k-mesh for the density of states, spin-polarised): 64 min on 16 vCPUs (Intel Xeon)."]}}